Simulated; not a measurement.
{"film": "amorphous In–Ga oxide (In:Ga = 2:1)", "defect": "one H in an oxygen vacancy", "series": "Single H atoms in oxygen vacancies in amorphous In–Ga oxide (In:Ga = 2:1), from site to site", "method": "Plane-wave PAW DFT in our DFT code, at the one k-point (¼, ¼, ¼) and at the film's own fixed lattice. r²SCAN found the structures, with the middle of a smooth cutoff at 330 eV in the searches and then at 540 eV. HSE06, DD-PBE0 and HISS are single points at those structures, at 510 eV. DD-PBE0 has 1/ε∞ = 0.259 of exact exchange, by the film's calculated ε∞, and HISS is a double range-separated hybrid. An even number of electrons was relaxed without spin, and then tested for a lower magnetic state in r²SCAN, but in the hybrids only at saddles with a narrow gap. \"HSE06, relaxed\" is no single point, but has each structure converged again in HSE06. At each charge DFT relaxed starting structures about the site, and for a full shell that stayed there a learned potential proposed more. The lowest form at the site was taken, which needn't be the lowest in the cell. Where hops were searched, it then settled, step by step, into any lower minimum that it reaches with its electrons kept, either over less than 0.2 eV or, if that minimum is no hop away, by a way no higher than its lowest hop. Values are for the settled form unless they say otherwise. Only forms with the H on metal were searched, and a hydroxyl beside trapped electrons may lie lower. Further electrons count as the defect's if a metal within 4.2 Å of the H has a good share of them, so their trap may be a new bond beside it. Some starts at −1 moved metals or an O by 1 to 3 Å to make room for one, and how fast such a form arises is unknown. The learned potential followed up only the first round of those starts, and only where that gave a new or lower form. A hop moves an O or H by over 1.5 Å to another site, or changes what an H is bonded to. It keeps any trapped electrons at every minimum and saddle on its way, and in r²SCAN has a barrier back of at least 0.15 eV. Its barrier is r²SCAN's highest saddle over the start, with no zero-point energy or correction for images. Where it has several, those within 0.1 eV of that one were tested too, and some lower ones, as where its prefactor is large. Its rate adds the waiting time over any of them that lengthens the wait by a quarter or more in some method. An untested one may still be the slowest. A rate is along that one way, and counts no time in any minimum but the start. A hop's end may fall further. A single hop may be undone, so these aren't the activation energies of diffusion. Climbing-image nudged elastic bands (NEBs) ran towards the likeliest neighbouring minima. A saddle was sought at each hump, and any that converged was relaxed down both sides, until saddles, or NEBs with no hump, joined the two ends, or a few rounds had run. The lowest hops found are given, with each sort of end in turn. Rates are from harmonic transition-state theory with quantum modes and no thermal expansion, times Skodje and Truhlar's tunnelling factor for a parabolic barrier. A prefactor is one saddle's rate divided by exp(−barrier/kT), so it includes the zero-point energy, which the barrier leaves out. Every method's rate has r²SCAN's prefactor, in which any other mode within 15 cm⁻¹ of zero counts as 15. The modes are the whole cell's, at the lower cutoff. Structures and charges are r²SCAN's. In, Ga and Zn count as bonded to O within 2.65, 2.35 and 2.5 Å, and to H within 2.45, 2.2 and 2.25. A bond to O is broken or made if it passes that by 0.15 Å on both sides. Coordinates are in Å from the O, the vacant site, the H or the middle of two H.", "film's_making": "The film is modelled by 8 cubic, periodic and stoichiometric cells of 180 atoms, with no surface and no hydrogen of their own. A learned potential cooled each from a melt, at 10 K/ps from 1,900 to 700 K, at no pressure. r²SCAN relaxed the cells to zero pressure, though a cube keeps a shear stress of about 1 GPa, and aged them: it put a vacancy (neutral, and +2) or a proton at each O, or a hydride beside each metal atom, relaxed, undid that and relaxed again, and kept any form that was over 0.04 eV lower with no O–O or metal–metal bond. A wider search can still find lower ones. A sputtered or ALD film isn't made so, and its structure may differ.", "known_errors": "At 34 sites r²SCAN's search was repeated with twice the effort and another seed. Of their 50 lowest barriers, 37 stayed within 0.05 eV. The rest moved by a median of 24%, and three several-fold, mostly as the defect began in another form. At the full cutoff and with opposite finite differences, 12 hops' r²SCAN prefactors moved by 0.08 of a decade (root mean square; 20%), but the harmonic approximation itself wasn't tested. Converged again in cells eight times as large, in r²SCAN at the lower cutoff, 61 barriers moved by 0.10 eV (root mean square; 12% of their mean), and most where the defect rearranges the film widely. Nine more had saddles whose filled level lay over r²SCAN's conduction edge or within 0.3 eV of it, and at least four of those ionised. Even with their electrons kept at the defect, the nine fell by 25% on average (17% in HSE06 at those structures), and two by over 75%. At the same structures, 31 r²SCAN barriers differed in VASP by 0.05 eV (root mean square; 6%). Against the RPA at the same structures, 36 barriers of defects with H were on average 12% lower in r²SCAN, and 7 to 8% in HSE06 and DD-PBE0, while HISS's scattered by 12%. For 24 of bare vacancies, the root mean square difference was 5% in HSE06 and DD-PBE0, 10% in r²SCAN and 14% in HISS.", "lab_check": "We found no measured barrier or rate that is known to be this defect's, so these values are unchecked. Models of films' anneals and transistors' drift that were built on like calculations have missed their tests against measurements.", "cell": {"atoms": "In48 Ga24 O108", "side_Å": 13.19, "film's_density_g/cm³": 6.44}, "site": "cell 4, site 86 (In2Ga2), an O that was chosen at random, apart from its cell's others", "charges": [{"charge": "+1", "start": {"vacant_O_site_in_the_perfect_film": {"its_metals_(and_how_many_O_each_has)": "Ga at 1.85 Å (5 O), Ga at 2.05 Å (5 O), In at 2.18 Å (6 O), In at 2.29 Å (7 O)", "Bader_charge_e": -1.31, "electron's_potential_energy_over_the_mean_at_O_eV": -0.32}, "hydrogen_is": "H on metal", "hydrogen": [{"nearest_O_Å": 2.533, "its_metals": "Ga at 1.64 Å (4 O), In at 2.26 Å (5 O)", "Bader_charge_e": -0.49}]}, "search": "36 relaxations at neighbouring places, 22 NEBs and 26 saddles", "ionising": "It can give electrons to the conduction band, as it becomes a hydroxyl. In r²SCAN the lowest such way found has its top 1.71 eV over the start. That is only an upper bound, and has no rate, since the band lies well over its true edge at this k-point.", "hops": [{"hop": "from H on metal to a hydroxyl", "saddles_on_the_way": 1, "H_moves_Å": [2.96], "film's_change": {"furthest_move": "In by 1.37 Å", "move_over_0.5_Å": "1 In and 1 O", "bonds_broken": "3 In–O", "bonds_made": "3 In–O"}, "saddle": {"its_unstable_mode_moves_most": "H", "hydrogen": [{"nearest_O_Å": 1.383, "next_O_Å": 2.44, "between_those_O_Å": 2.77, "nearest_O's_metals": "Ga at 1.88 Å (4 O), In at 2.21 Å (7 O), In at 2.35 Å (5 O)", "its_metals": "Ga at 1.81 Å (4 O), Ga at 2.17 Å (4 O), In at 2.27 Å (5 O)", "Bader_charge_e": -0.06}], "atoms_within_3.5_Å_of_the_moving_H_xyz": "H 0.00 0.00 0.00; O -1.01 -0.52 -0.78; Ga 1.07 1.45 0.12; Ga 0.45 -1.29 -1.68; In 0.24 -1.47 1.71; O -0.21 2.08 -1.26; O -0.63 2.03 1.61; O 1.02 -2.47 -0.40; O -1.80 -0.96 2.02; In -1.73 0.65 -2.51; In -3.11 -0.44 0.27; O 2.07 -0.67 -2.32; O 2.04 2.30 1.50; O 2.50 2.03 -1.14; O 1.09 -0.26 3.29", "imaginary_wavenumber_cm⁻¹": 1330}, "end": {"hydrogen_is": "a hydroxyl", "hydrogen": [{"nearest_O_Å": 0.974, "next_O_Å": 2.06, "between_those_O_Å": 3.02, "nearest_O's_metals": "Ga at 1.87 Å (4 O), In at 2.17 Å (7 O)", "Bader_charge_e": 0.61}], "trapped_electrons": {"of_the_highest_filled_level": "Ga with 4 O has 26% (and gains 0.83 e), In with 5 O has 10% (and gains 0.29 e)", "closest_of_those_metals": "Ga–In at 3.03 Å, against 3.58 in the perfect film"}}, "end_over_the_start_eV": {"r²SCAN": 0.01, "HSE06": -0.18, "DD-PBE0": -0.17, "HISS": -0.11}, "barrier_eV": {"r²SCAN": 1.26, "HSE06": 1.3, "DD-PBE0": 1.33, "HISS": 1.55}, "barrier's_range_across_methods": {"eV": 0.29, "percent_of_their_mean": 22}, "zero-point_change_eV": -0.07, "rates": {"100 °C": {"prefactor_THz": 580.0, "log10_of_the_rate_per_second": {"r²SCAN": -2.2, "HSE06": -2.8, "DD-PBE0": -3.1, "HISS": -6.2}, "range_in_decades": 4.0, "H's_rate_over_D's": 4.2}, "250 °C": {"prefactor_THz": 170.0, "log10_of_the_rate_per_second": {"r²SCAN": 2.1, "HSE06": 1.7, "DD-PBE0": 1.5, "HISS": -0.7}, "range_in_decades": 2.8, "H's_rate_over_D's": 2.2}, "400 °C": {"prefactor_THz": 120.0, "log10_of_the_rate_per_second": {"r²SCAN": 4.7, "HSE06": 4.3, "DD-PBE0": 4.1, "HISS": 2.5}, "range_in_decades": 2.2, "H's_rate_over_D's": 1.8}}, "notes": ["At the saddle, relaxing in HSE06 led to another structure, with a move of 0.5 Å, so that has no value."]}, {"hop": "from H on metal to a hydroxyl", "saddles_on_the_way": 1, "H_moves_Å": [2.36], "film's_change": {"furthest_move": "In by 0.48 Å", "bonds_broken": "1 In–O", "bonds_made": "1 In–O"}, "saddle": {"its_unstable_mode_moves_most": "H", "hydrogen": [{"nearest_O_Å": 1.418, "next_O_Å": 2.37, "between_those_O_Å": 3.1, "nearest_O's_metals": "Ga at 1.90 Å (5 O), Ga at 2.07 Å (5 O), In at 2.29 Å (5 O)", "its_metals": "Ga at 1.83 Å (4 O), In at 2.17 Å (5 O)", "Bader_charge_e": -0.04}], "atoms_within_3.5_Å_of_the_moving_H_xyz": "H 0.00 0.00 0.00; O -0.14 -0.33 1.37; Ga -0.12 1.19 -1.39; In -1.12 -1.86 -0.02; O 0.85 2.21 -0.09; O -1.84 1.77 0.04; Ga 1.55 -1.12 1.73; O 1.01 -2.54 0.42; O 2.78 -0.44 0.53; In 1.96 -1.91 -1.33; Ga -0.11 0.67 3.18; In 2.89 1.65 0.25; O -3.07 -1.26 0.49; O -0.33 -2.71 -1.95; Ga -0.61 3.28 0.52; In -3.06 0.72 1.43; O -2.40 -0.83 -2.36; O 1.26 1.79 -2.71", "imaginary_wavenumber_cm⁻¹": 1385}, "end": {"hydrogen_is": "a hydroxyl", "hydrogen": [{"nearest_O_Å": 1.013, "next_O_Å": 1.65, "between_those_O_Å": 2.66, "nearest_O's_metals": "Ga at 1.94 Å (5 O), Ga at 2.02 Å (5 O), In at 2.49 Å (5 O)", "Bader_charge_e": 0.62}], "trapped_electrons": {"of_the_highest_filled_level": "Ga with 4 O has 23% (and gains 0.75 e), In with 5 O has 11% (and gains 0.31 e)", "closest_of_those_metals": "Ga–In at 3.15 Å, against 3.58 in the perfect film"}}, "end_over_the_start_eV": {"r²SCAN": 0.0, "HSE06": -0.04, "DD-PBE0": -0.02, "HISS": 0.24}, "barrier_eV": {"r²SCAN": 1.42, "HSE06": 1.54, "DD-PBE0": 1.57, "HISS": 1.88}, "barrier's_range_across_methods": {"eV": 0.46, "percent_of_their_mean": 29}, "zero-point_change_eV": -0.1, "rates": {"100 °C": {"prefactor_THz": 3400.0, "log10_of_the_rate_per_second": {"r²SCAN": -3.6, "HSE06": -5.2, "DD-PBE0": -5.6, "HISS": -9.8}, "range_in_decades": 6.2, "H's_rate_over_D's": 5.0}, "250 °C": {"prefactor_THz": 720.0, "log10_of_the_rate_per_second": {"r²SCAN": 1.2, "HSE06": 0.1, "DD-PBE0": -0.2, "HISS": -3.2}, "range_in_decades": 4.4, "H's_rate_over_D's": 2.3}, "400 °C": {"prefactor_THz": 430.0, "log10_of_the_rate_per_second": {"r²SCAN": 4.0, "HSE06": 3.1, "DD-PBE0": 2.9, "HISS": 0.6}, "range_in_decades": 3.5, "H's_rate_over_D's": 1.8}}}, {"hop": "from H on metal to a hydroxyl", "saddles_on_the_way": 1, "H_moves_Å": [2.28], "film's_change": {"furthest_move": "Ga by 0.41 Å"}, "saddle": {"its_unstable_mode_moves_most": "H", "hydrogen": [{"nearest_O_Å": 1.466, "its_metals": "Ga at 1.73 Å (3 O), In at 2.33 Å (5 O)", "Bader_charge_e": -0.04}], "atoms_within_3.5_Å_of_the_moving_H_xyz": "H 0.00 0.00 0.00; O -0.77 1.12 0.56; Ga 1.13 0.71 -1.10; In 0.10 -2.25 0.61; O 1.96 1.58 0.36; O 0.95 -1.07 2.23; O -0.24 1.25 -2.36; O -1.32 -1.35 -1.98; O -1.95 -1.77 0.96; In -2.13 0.17 1.90; Ga 0.56 2.70 1.02; In -1.77 2.26 -1.05; Ga 0.25 -1.95 -2.69; In -3.15 -1.22 -0.84", "imaginary_wavenumber_cm⁻¹": 1343}, "end": {"hydrogen_is": "a hydroxyl", "hydrogen": [{"nearest_O_Å": 0.979, "next_O_Å": 2.19, "between_those_O_Å": 3.03, "nearest_O's_metals": "Ga at 2.12 Å (5 O), In at 2.16 Å (6 O), In at 2.40 Å (6 O)", "Bader_charge_e": 0.58}], "trapped_electrons": {"of_the_highest_filled_level": "Ga with 3 O has 25% (and gains 0.88 e), In with 5 O has 5% (and gains 0.16 e)", "closest_of_those_metals": "Ga–In at 3.50 Å, against 3.58 in the perfect film"}}, "end_over_the_start_eV": {"r²SCAN": 0.58, "HSE06": 0.55, "DD-PBE0": 0.57, "HISS": 0.79}, "barrier_eV": {"r²SCAN": 1.55, "HSE06": 1.65, "DD-PBE0": 1.68, "HISS": 1.92}, "barrier's_range_across_methods": {"eV": 0.37, "percent_of_their_mean": 22}, "zero-point_change_eV": -0.07, "rates": {"100 °C": {"prefactor_THz": 260.0, "log10_of_the_rate_per_second": {"r²SCAN": -6.6, "HSE06": -7.9, "DD-PBE0": -8.3, "HISS": -11.5}, "range_in_decades": 5.0, "H's_rate_over_D's": 4.3}, "250 °C": {"prefactor_THz": 76.0, "log10_of_the_rate_per_second": {"r²SCAN": -1.1, "HSE06": -2.0, "DD-PBE0": -2.3, "HISS": -4.6}, "range_in_decades": 3.5, "H's_rate_over_D's": 2.2}, "400 °C": {"prefactor_THz": 50.0, "log10_of_the_rate_per_second": {"r²SCAN": 2.1, "HSE06": 1.3, "DD-PBE0": 1.1, "HISS": -0.7}, "range_in_decades": 2.7, "H's_rate_over_D's": 1.8}}}], "notes": ["At the start, relaxing in HSE06 led to another structure, with a move of 0.7 Å, so that has no value."]}], "note_on_the_runs": "A run of rough relaxations has up to four, with the time of all and the steps of the longest.", "run_times": ["rough r²SCAN relaxations of a search, in our DFT code, 9 runs (180 atoms): 330 to 754 s each on 8 vCPUs (AMD EPYC).", "rough r²SCAN bands, with their saddles and descents, in our DFT code, 22 runs (180 atoms): 127 to 2,176 s each on 8 vCPUs (AMD EPYC).", "r²SCAN saddle search and single point, in our DFT code, 4 runs (180 atoms): 211 to 278 s each on 8 vCPUs (AMD EPYC).", "single points in HSE06, DD-PBE0, HISS, with the search for lower states, in our DFT code, 6 runs (180 atoms): 39 to 52 s each on one H200.", "HSE06 saddle search and single point, in our DFT code, 3 runs (180 atoms): 33 to 66 s each on one H200.", "r²SCAN relaxation and single point, in our DFT code, 3 runs (180 atoms): 221 to 281 s each on 8 vCPUs (AMD EPYC).", "HSE06 relaxation and single point, in our DFT code, 3 runs (180 atoms): 23 to 25 s each on one H200.", "the whole cell's rough r²SCAN force constants, by finite differences, in our DFT code, 4 runs (180 atoms): 198 to 219 s each on one H200."]}